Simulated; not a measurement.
{"material": "P2₁/m ZrS₃(001) on R-3m GeSb₂Te₄(0001)", "family": "junctions of semiconductors and insulators", "design": {"substrate": "GeSb2Te4", "film": "ZrS3", "fit": 1}, "method": "One abrupt interface between two stoichiometric slabs in vacuum, at 0 K, with the film strained to the substrate. Indices are on the axes of each space group's standard setting. Each crystal was relaxed beforehand in r²SCAN+rVV10 in VASP. The learned potential PET-MAD ranked its faces and endings, and with D3 chose the arrangement, and but for magnetic metals and some other magnets set the film's thinning and inner displacements and each slab's far face, which DFT holds as they are. r²SCAN+rVV10 in our DFT code (PAW, 480 eV, dipole correction) relaxed up to 6 Å on each side of the interface, and the same atoms of each slab alone, for up to three pairs of endings. The values are those of the pair with the highest work of separation less the cost of its two cuts, which is the potential's less what the bare slabs gain in DFT. Band edges are those of the unstrained bulk crystals in HSE06, plus any spin–orbit shift, lined up by the atoms' potentials in each slab's middle, and followed to the interface along any field there. The spin–orbit shifts of GeSb₂Te₄ are HSE06's own, on that build. They're how far the whole zone's edges move, against the mean potential, when the coupling is turned on. The spin–orbit shifts of ZrS₃ are from r²SCAN in VASP.", "check_against_measurements": {"summary": "The valence offsets were compared with published measurements on 103 pairs, whatever face was measured, and the conduction offsets on 40, many of them derived from measured gaps. They were 0.91 and 0.93 eV off (root mean square). Half of the valence offsets were within 0.38 eV, but 19 missed by over 1 eV, and the worst by 3.9 eV. Sorted afterwards, those with a face that is said to be made neutral by a partly filled plane, or with a warning of a field, did no better than predicting no change, and those with a gap of over 6 eV were about 1.2 eV off. The work and the dipole are unchecked. About a fifth of the library was added after this comparison: most of its magnets, ordered alloys and semimetals, every crystal of over 24 atoms, and those with Pr, Nd or a noble gas.", "properties": {"valence offset": {"bar": "missed, with a mean error in a change of 0.92 eV, against a bar of 0.35 and 1.76 for predicting no change", "least_change_taken_as_resolved": "0.95 eV"}, "conduction offset": {"bar": "missed, with a mean error in a change of 0.70 eV, against a bar of 0.35 and 1.42 for predicting no change", "least_change_taken_as_resolved": "0.95 eV"}}}, "known_limit": "Our DFT code often warns that a k-mesh, which is shifted off Γ, lacks the crystal's symmetry. For 107 bulk crystals with that warning, the HSE06 gaps were within 0.1 eV of VASP's. Its effect on the slabs is untested.", "warnings": ["GeSb₂Te₄ is a small ordered cell, which stands for a crystal whose mixed atoms are usually disordered. Its gap and band edges may differ from a random one's by a few tenths of an eV.", "Nothing tests how far the two crystals would react in time, or whether this interface could be grown. Other faces, endings or oxygen contents can give very different values."], "caution": "Some of these results are doubtful; see the notes after them.", "substrate": {"formula": "GeSb2Te4", "space_group": "R-3m", "lattice_lengths_A": [4.26, 4.26, 41.25], "face": "(0001)", "cells_in_the_ending": 1, "outer_planes_before_relaxing": "Te, Sb at 1.7 Å", "on_the_relaxed_bare_face": "each element's outermost atom lies at a depth of 0.0 Å for Te, 1.7 Å for Sb and 5.4 Å for Ge", "hse06_gap_eV": 0.12, "r2scan_rvv10_gap_without_spin_orbit_coupling_eV": 0.31, "spin_orbit_coupling_included": true, "bare_ionisation_energy_eV": 4.57, "bare_electron_affinity_eV": 4.44}, "film": {"formula": "ZrS3", "space_group": "P2_1/m", "lattice_lengths_A": [5.143, 3.637, 9.022], "face": "(001)", "cells_in_the_ending": 1, "outer_planes_before_relaxing": "S₂, Zr at 1.6 Å, S at 2.5 Å", "on_the_relaxed_bare_face": "each element's outermost atom lies at a depth of 0.0 Å for S and 1.6 Å for Zr", "note": "The lattice lengths are the unstrained crystal's, and the bare levels the strained film's.", "hse06_gap_eV": 1.96, "r2scan_rvv10_gap_without_spin_orbit_coupling_eV": 1.43, "spin_orbit_coupling_included": true, "bare_ionisation_energy_eV": 6.66, "bare_electron_affinity_eV": 4.7}, "fit": "4 cells of ZrS₃(001) on 5 of GeSb₂Te₄(0001), with [010] along [10-10], in 78.6 Å² and 166 atoms; the film is strained by +3.5% and +1.4% in the plane and −1.2% along its normal", "values": {"valence_offset_eV": -2.04, "conduction_offset_eV": -0.2, "work_of_separation_J_per_m2": 0.29, "shortest_distance_across_A": 3.75, "interface_dipole_eV": 0.05, "alignment": "a broken gap (type III), with the lower conduction edge in ZrS₃ and the higher valence edge in GeSb₂Te₄"}, "standard_errors": {"valence_offset_eV": 0.2, "conduction_offset_eV": 0.2, "interface_dipole_eV": 0.2}, "definitions": {"valence_offset_eV": "The film's valence edge less the substrate's.", "conduction_offset_eV": "The film's conduction edge less the substrate's.", "work_of_separation_J_per_m2": "The energy to part the interface into two relaxed slabs, with the film still strained.", "shortest_distance_across_A": "The shortest distance between an atom of the substrate and one of the film.", "interface_dipole_eV": "How far joining raises the film's levels against the substrate's, from where a common vacuum level puts them.", "standard_errors": "Rough allowances for tied endings, a field in a slab, charge in r²SCAN's bands or a semimetal's gap on the k-mesh. They aren't statistical, and leave out the method's own error."}, "search": ["the learned potential PET-MAD, with D3's dispersion, relaxed 32 placings, and has a work of separation of 0.31 J/m² for this one", "GeSb₂Te₄ ends, before relaxing and in one cell of its face, in Te, Sb at 1.7 Å", "ZrS₃ ends, before relaxing and in one cell of its face, in S₂, Zr at 1.6 Å, S at 2.5 Å"], "other_endings": [], "bonding": "shortest distance across 3.75 Å (S–Te, the film's atom first); contacts within 1.17 times their covalent radii and 0.7 Å of both atoms' shortest: none", "structure": {"cell_A": [[0.0, 7.378, 0.0], [-10.65, -3.689, 0.0], [0.0, 0.0, 64.8]], "symbols": "Te Sb Te Ge Te Sb Te Te Sb Te Ge Te Sb Te Te Sb Te Ge Te Sb Te Te Sb Te Ge Te Sb Te Te Sb Te Ge Te Sb Te Te Sb Te Ge Te Sb Te Te Sb Te Ge Te Sb Te Te Sb Te Ge Te Sb Te Te Sb Te Ge Te Sb Te Te Sb Te Ge Te Sb Te S S Zr S S Zr S S S S Zr S S Zr S S S S Zr S S Zr S S S S Zr S S Zr S S S S Zr S S Zr S S S S Zr S S Zr S S S S Zr S S Zr S S S S Zr S S Zr S S S S Zr S S Zr S S S S Zr S S Zr S S S S Zr S S Zr S S S S Zr S S Zr S S", "substrate_atoms": 70, "positions_from_the_learned_potential_A": [[-8.52, 2.46, 6.78], [-6.38, 1.23, 8.48], [-8.52, 0.0, 10.49], [-8.52, 2.46, 12.15], [-6.39, 1.23, 13.84], [-6.39, 3.69, 15.85], [-8.52, 2.46, 17.55], [-6.39, 1.23, 20.5], [-8.52, 0.0, 22.2], [-8.52, 2.46, 24.21], [-6.39, 1.23, 25.9], [-6.39, 3.69, 27.54], [-8.52, 2.46, 29.57], [-6.38, 1.24, 31.26], [-4.26, 2.46, 6.78], [-2.12, 1.23, 8.48], [-4.26, 0.0, 10.49], [-4.26, 2.46, 12.15], [-2.13, 1.23, 13.84], [-2.13, 3.69, 15.85], [-4.26, 2.46, 17.55], [-2.13, 1.23, 20.5], [-4.26, 0.0, 22.2], [-4.26, 2.46, 24.21], [-2.13, 1.23, 25.9], [-2.13, 3.69, 27.53], [-4.26, 2.47, 29.56], [-2.13, 1.24, 31.24], [-6.39, -1.23, 6.78], [-4.25, 4.92, 8.48], [-6.39, 3.69, 10.49], [-6.39, -1.23, 12.15], [-4.26, 4.92, 13.84], [-4.26, -0.0, 15.85], [-6.39, -1.23, 17.55], [-4.26, 4.92, 20.5], [-6.39, 3.69, 22.2], [-6.39, -1.23, 24.21], [-4.26, 4.92, 25.9], [-4.26, 0.0, 27.53], [-6.39, -1.21, 29.56], [-4.26, 4.93, 31.23], [-10.65, -1.23, 6.78], [-8.51, -2.46, 8.48], [-10.65, -3.69, 10.49], [-10.65, -1.23, 12.15], [-8.52, -2.46, 13.84], [-8.52, -0.0, 15.85], [-10.65, -1.23, 17.55], [-8.52, -2.46, 20.5], [-10.65, -3.69, 22.2], [-10.65, -1.23, 24.21], [-8.52, -2.46, 25.9], [-8.52, 0.0, 27.54], [-0.01, 2.47, 29.55], [-8.53, -2.45, 31.23], [-2.13, 6.15, 6.78], [-10.64, 1.23, 8.48], [-2.13, 3.69, 10.49], [-2.13, 6.15, 12.15], [-0.0, 4.92, 13.84], [-0.0, 7.38, 15.85], [-2.13, 6.15, 17.55], [-0.0, 4.92, 20.5], [-2.13, 3.69, 22.2], [-2.13, 6.15, 24.21], [-0.0, 4.92, 25.9], [-10.65, -3.69, 27.54], [-2.13, 6.16, 29.56], [-0.03, 4.93, 31.26], [-9.41, 1.26, 58.01], [-2.01, 4.94, 58.02], [-3.04, 3.1, 56.46], [-0.38, 3.1, 55.58], [-3.04, 4.94, 54.61], [-0.38, 4.94, 53.75], [-1.43, 3.11, 52.2], [-10.01, -0.6, 52.18], [-2.87, 4.96, 49.17], [-0.8, 4.94, 49.16], [-1.84, 3.1, 47.61], [-9.83, -0.59, 46.75], [-1.84, 4.95, 45.76], [-9.83, 1.25, 44.91], [-0.22, 3.11, 43.36], [-3.48, 3.09, 43.34], [-1.66, 4.96, 40.33], [-10.24, 1.25, 40.32], [-0.63, 3.1, 38.77], [-3.29, 3.1, 37.91], [-0.63, 4.95, 36.92], [-3.3, 4.94, 36.08], [-9.65, -0.59, 34.51], [-2.26, 3.11, 34.5], [-4.08, 1.26, 58.01], [-7.34, 1.25, 58.02], [-8.37, -0.59, 56.46], [-5.71, -0.59, 55.58], [-8.37, 1.25, 54.61], [-5.71, 1.25, 53.75], [-6.75, -0.58, 52.2], [-4.68, -0.6, 52.18], [-8.19, 1.27, 49.17], [-6.13, 1.25, 49.16], [-7.16, -0.59, 47.61], [-4.5, -0.59, 46.75], [-7.17, 1.26, 45.76], [-4.5, 1.25, 44.91], [-5.54, -0.58, 43.36], [-8.8, -0.6, 43.34], [-6.99, 1.27, 40.33], [-4.92, 1.25, 40.32], [-5.96, -0.59, 38.77], [-8.62, -0.59, 37.91], [-5.95, 1.26, 36.92], [-8.62, 1.26, 36.08], [-4.32, -0.57, 34.5], [-7.58, -0.59, 34.51], [-9.41, -2.43, 58.01], [-2.01, 1.25, 58.02], [-3.04, -0.59, 56.46], [-0.38, 6.79, 55.58], [-3.04, 1.25, 54.61], [-0.38, 1.25, 53.75], [-1.43, 6.8, 52.2], [-10.01, 3.09, 52.18], [-2.87, 1.27, 49.17], [-0.8, 1.25, 49.16], [-1.84, -0.59, 47.61], [-9.83, 3.1, 46.75], [-1.84, 1.26, 45.76], [-9.83, -2.43, 44.91], [-0.22, 6.8, 43.36], [-3.48, -0.6, 43.34], [-1.66, 1.27, 40.33], [-10.24, -2.44, 40.32], [-0.63, 6.79, 38.77], [-3.29, -0.59, 37.91], [-0.63, 1.26, 36.92], [-3.28, 1.26, 36.08], [-9.65, 3.11, 34.51], [-2.26, -0.61, 34.51], [-4.08, 4.95, 58.01], [-7.34, -2.44, 58.02], [-8.37, 3.1, 56.46], [-5.71, 3.1, 55.58], [-8.37, -2.44, 54.61], [-5.71, 4.94, 53.75], [-6.75, 3.11, 52.2], [-4.68, 3.09, 52.18], [-8.19, -2.42, 49.17], [-6.13, 4.94, 49.16], [-7.16, 3.1, 47.61], [-4.5, 3.1, 46.75], [-7.17, -2.43, 45.76], [-4.5, 4.94, 44.91], [-5.54, 3.11, 43.36], [-8.8, 3.09, 43.34], [-6.99, -2.42, 40.33], [-4.92, 4.94, 40.32], [-5.96, 3.1, 38.77], [-8.62, 3.1, 37.91], [-5.95, 4.95, 36.92], [-8.61, -2.43, 36.08], [-4.33, 3.09, 34.51], [-7.58, 3.1, 34.51]], "relaxed_positions_A": [[-8.52, 2.46, 6.78], [-6.38, 1.23, 8.48], [-8.52, 0.0, 10.49], [-8.52, 2.46, 12.15], [-6.39, 1.23, 13.84], [-6.39, 3.69, 15.85], [-8.52, 2.46, 17.55], [-6.39, 1.23, 20.5], [-8.52, 0.0, 22.2], [-8.52, 2.46, 24.21], [-6.39, 1.23, 25.9], [-6.4, 3.7, 27.57], [-8.52, 2.47, 29.59], [-6.38, 1.25, 31.29], [-4.26, 2.46, 6.78], [-2.12, 1.23, 8.48], [-4.26, 0.0, 10.49], [-4.26, 2.46, 12.15], [-2.13, 1.23, 13.84], [-2.13, 3.69, 15.85], [-4.26, 2.46, 17.55], [-2.13, 1.23, 20.5], [-4.26, 0.0, 22.2], [-4.26, 2.46, 24.21], [-2.13, 1.23, 25.9], [-2.14, 3.7, 27.57], [-4.26, 2.47, 29.57], [-2.13, 1.24, 31.26], [-6.39, -1.23, 6.78], [-4.25, 4.92, 8.48], [-6.39, 3.69, 10.49], [-6.39, -1.23, 12.15], [-4.26, 4.92, 13.84], [-4.26, 0.0, 15.85], [-6.39, -1.23, 17.55], [-4.26, 4.92, 20.5], [-6.39, 3.69, 22.2], [-6.39, -1.23, 24.21], [-4.26, 4.92, 25.9], [-4.26, 0.01, 27.57], [-6.39, -1.21, 29.57], [-4.26, 4.93, 31.26], [-10.65, -1.23, 6.78], [-8.51, -2.46, 8.48], [-10.65, -3.69, 10.49], [-10.65, -1.23, 12.15], [-8.52, -2.46, 13.84], [-8.52, 0.0, 15.85], [-10.65, -1.23, 17.55], [-8.52, -2.46, 20.5], [-10.65, -3.69, 22.2], [-10.65, -1.23, 24.21], [-8.52, -2.46, 25.9], [-8.52, 0.01, 27.57], [-0.0, 2.48, 29.57], [-8.53, -2.44, 31.26], [-2.13, 6.15, 6.78], [-10.64, 1.23, 8.48], [-2.13, 3.69, 10.49], [-2.13, 6.15, 12.15], [0.0, 4.92, 13.84], [0.0, 7.38, 15.85], [-2.13, 6.15, 17.55], [0.0, 4.92, 20.5], [-2.13, 3.69, 22.2], [-2.13, 6.15, 24.21], [0.0, 4.92, 25.9], [-10.65, -3.68, 27.57], [-2.13, 6.16, 29.57], [-0.02, 4.94, 31.28], [-9.4, 1.26, 58.01], [-2.01, 4.93, 58.02], [-3.04, 3.1, 56.45], [-0.38, 3.1, 55.58], [-3.04, 4.94, 54.61], [-0.38, 4.94, 53.74], [-1.42, 3.1, 52.2], [-10.01, -0.6, 52.18], [-2.87, 4.96, 49.17], [-0.8, 4.94, 49.16], [-1.84, 3.1, 47.61], [-9.82, -0.59, 46.75], [-1.84, 4.95, 45.76], [-9.82, 1.25, 44.9], [-0.22, 3.1, 43.36], [-3.47, 3.09, 43.34], [-1.66, 4.96, 40.33], [-10.24, 1.25, 40.32], [-0.63, 3.1, 38.77], [-3.29, 3.1, 37.92], [-0.63, 4.95, 36.92], [-3.3, 4.95, 36.08], [-9.65, -0.59, 34.52], [-2.26, 3.12, 34.52], [-4.08, 1.26, 58.01], [-7.34, 1.24, 58.02], [-8.37, -0.59, 56.45], [-5.7, -0.59, 55.58], [-8.37, 1.25, 54.61], [-5.71, 1.25, 53.74], [-6.75, -0.58, 52.2], [-4.68, -0.6, 52.18], [-8.19, 1.27, 49.17], [-6.12, 1.25, 49.16], [-7.16, -0.59, 47.61], [-4.5, -0.59, 46.75], [-7.16, 1.26, 45.76], [-4.5, 1.25, 44.9], [-5.54, -0.58, 43.36], [-8.8, -0.6, 43.34], [-6.98, 1.27, 40.33], [-4.92, 1.25, 40.32], [-5.95, -0.59, 38.77], [-8.62, -0.58, 37.92], [-5.95, 1.26, 36.92], [-8.62, 1.26, 36.07], [-4.33, -0.57, 34.52], [-7.58, -0.59, 34.52], [-9.4, -2.43, 58.01], [-2.01, 1.24, 58.02], [-3.04, -0.59, 56.45], [-0.38, 6.79, 55.58], [-3.04, 1.25, 54.61], [-0.38, 1.25, 53.74], [-1.42, 6.79, 52.2], [-10.01, 3.09, 52.18], [-2.87, 1.27, 49.17], [-0.8, 1.25, 49.16], [-1.84, -0.59, 47.61], [-9.82, 3.1, 46.75], [-1.84, 1.26, 45.76], [-9.82, -2.44, 44.9], [-0.22, 6.79, 43.36], [-3.47, -0.6, 43.34], [-1.66, 1.27, 40.33], [-10.24, -2.44, 40.32], [-0.63, 6.79, 38.77], [-3.29, -0.59, 37.92], [-0.63, 1.26, 36.92], [-3.28, 1.26, 36.08], [-9.65, 3.11, 34.52], [-2.26, -0.6, 34.52], [-4.08, 4.95, 58.01], [-7.34, -2.44, 58.02], [-8.37, 3.1, 56.45], [-5.7, 3.1, 55.58], [-8.37, -2.44, 54.61], [-5.71, 4.94, 53.74], [-6.75, 3.1, 52.2], [-4.68, 3.09, 52.18], [-8.19, -2.42, 49.17], [-6.12, 4.94, 49.16], [-7.16, 3.1, 47.61], [-4.5, 3.1, 46.75], [-7.16, -2.43, 45.76], [-4.5, 4.94, 44.9], [-5.54, 3.1, 43.36], [-8.8, 3.09, 43.34], [-6.98, -2.42, 40.33], [-4.92, 4.94, 40.32], [-5.95, 3.1, 38.77], [-8.62, 3.1, 37.92], [-5.96, 4.95, 36.92], [-8.62, -2.43, 36.08], [-4.33, 3.09, 34.52], [-7.58, 3.1, 34.52]], "largest_force_eV_per_A": 0.02}, "notes_on_the_results": {"warnings": ["Spin–orbit coupling may close or invert GeSb₂Te₄'s gap, so its edges may be out by a few tenths of an eV.", "In r²SCAN's narrower gaps the two crystals' bands overlap, so charge that passes between them may make the offsets too small.", "The comparison with measurements had no search of the whole zone, and took every spin–orbit shift from r²SCAN, so it doesn't test how the edges of GeSb₂Te₄ are found here."]}, "run_times": ["structure search with the learned potential PET-MAD and D3 (166 atoms): 164 s on 16 vCPUs (AMD EPYC).", "r²SCAN+rVV10 potentials and edges of a bulk crystal in our DFT code, 2 runs (7 to 8 atoms): 8 to 18 s each on 16 vCPUs (AMD EPYC, Intel Xeon).", "HSE06 band edges of a bulk crystal in our DFT code, 2 runs (7 to 8 atoms): 9 to 31 s each on 16 vCPUs (AMD EPYC).", "r²SCAN+rVV10 relaxation of a slab in our DFT code, 3 runs (70 to 166 atoms): 39 to 435 s each on 16 vCPUs (AMD EPYC).", "r²SCAN+rVV10 single point of a slab in our DFT code, 3 runs (70 to 166 atoms): 30 to 386 s each on 16 vCPUs (AMD EPYC, Intel Xeon).", "HSE06 band edges of GeSb₂Te₄, at listed points and over the zone, in our DFT code (7 atoms): 35 s on 16 vCPUs (Intel Xeon).", "HSE06 band edges of GeSb₂Te₄ over the zone, without and with spin–orbit coupling, each started from r²SCAN, in our DFT code (7 atoms): 131 s on 16 vCPUs (Intel Xeon).", "HSE06 band edges of ZrS₃, at listed points and over the zone, in our DFT code (8 atoms): 13 s on 16 vCPUs (AMD EPYC)."]}